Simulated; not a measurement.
{"series": "O replaced by 2 X (2.8 per nm², or 3/4 for each (1×1) cell of the unreconstructed face), on a rearranged form of bare monoclinic ZrO₂(001)", "what_changes": "the halogen X", "about": "These values are gathered from the members' own records, and the series may have further members that aren't given here. A pair of members is compared in the methods that have both. The methods disagree on it if two put it in opposite orders, each by more than any stated margin, and it's otherwise too close to tell if one is within that margin. Signs are counted likewise. A percentage is null where the mean size is within the margin. Agreement between methods doesn't show that they're right.", "quantities": [{"quantity": "the mean energy of O(surface) + 2 HX(g) → 2 X(surface) + H₂O(g), in eV", "methods_and_checks": ["r²SCAN+rVV10, on the lowest structures that a search on learned potentials and DFT's relaxations found. A mean or a change counts from the starting surface. RPBE, rev-vdW-DF2 and HSE06 are single points on the r²SCAN+rVV10 structures and lattice, and of those only rev-vdW-DF2 has dispersion. The cell keeps the untreated lattice, so a modified layer can be strained. Energies have no zero-point, thermal or spin–orbit terms, and none is a barrier. These values haven't been checked against measurements. The starting surface is a rearranged form, which a search with nothing added found below the surface as it was first made."], "members": [{"member": "F", "note": "The added atoms lie on the surface, and break none of its back bonds.", "r²SCAN+rVV10": -2.84, "RPBE": -2.09, "rev-vdW-DF2": -2.53, "HSE06": -2.5}, {"member": "Cl", "note": "Back bonds broken in the cell, besides those of the atoms that were exchanged: 4. Added atoms that lie beneath a neighbour: 0. Atoms other than H, N, O, S and halogens that lie over 1.2 Å from the starting places that they best match: 1 Zr (up to 1.7 Å). New bonds among the surface's own atoms: 3 Zr–O. These changes count from the rearranged start. Of the back bonds of the surface as it was first made it breaks fewer (2), so some may only undo that rearrangement.", "r²SCAN+rVV10": -1.97, "RPBE": -1.05, "rev-vdW-DF2": -1.71, "HSE06": -1.61}, {"member": "Br", "note": "Back bonds broken in the cell, besides those of the atoms that were exchanged: 4. Added atoms that lie beneath a neighbour: 0. Atoms other than H, N, O, S and halogens that lie over 1.2 Å from the starting places that they best match: 1 Zr (up to 1.8 Å). New bonds among the surface's own atoms: 3 Zr–O. These changes count from the rearranged start. Of the back bonds of the surface as it was first made it breaks fewer (2), so some may only undo that rearrangement.", "r²SCAN+rVV10": -1.97, "RPBE": -0.92, "rev-vdW-DF2": -1.67, "HSE06": -1.56}], "agreement": {"margin": 0.03, "all methods": {"on_each_member's_sign": {"agree": 3, "disagree": 0}, "on_each_pair's_order": {"agree": 2, "disagree": 0, "too_close_to_tell": 1}}, "RPBE against r²SCAN+rVV10": {"on_each_member's_sign": {"agree": 3, "disagree": 0}, "on_each_pair's_order": {"agree": 2, "disagree": 0, "too_close_to_tell": 1}, "mean_difference": 0.907, "mean_absolute_difference_as_percent_of_the_mean_size": 40.1, "mean_absolute_difference_in_changes_between_members_as_percent_of_their_mean_size": 34.5}, "rev-vdW-DF2 against r²SCAN+rVV10": {"on_each_member's_sign": {"agree": 3, "disagree": 0}, "on_each_pair's_order": {"agree": 2, "disagree": 0, "too_close_to_tell": 1}, "mean_difference": 0.29, "mean_absolute_difference_as_percent_of_the_mean_size": 12.8, "mean_absolute_difference_in_changes_between_members_as_percent_of_their_mean_size": 5.7}, "HSE06 against r²SCAN+rVV10": {"on_each_member's_sign": {"agree": 3, "disagree": 0}, "on_each_pair's_order": {"agree": 2, "disagree": 0, "too_close_to_tell": 1}, "mean_difference": 0.37, "mean_absolute_difference_as_percent_of_the_mean_size": 16.4, "mean_absolute_difference_in_changes_between_members_as_percent_of_their_mean_size": 8.0}}}, {"quantity": "the rise of the vacuum level over the slab's inside, in eV", "methods_and_checks": [{"for": ["F"], "about": "r²SCAN+rVV10, on the lowest structures that a search on learned potentials and DFT's relaxations found. A mean or a change counts from the starting surface. RPBE, rev-vdW-DF2 and HSE06 are single points on the r²SCAN+rVV10 structures and lattice, and of those only rev-vdW-DF2 has dispersion. The cell keeps the untreated lattice, so a modified layer can be strained. Energies have no zero-point, thermal or spin–orbit terms, and none is a barrier. These values haven't been checked against measurements. The starting surface is a rearranged form, which a search with nothing added found below the surface as it was first made."}, {"for": ["Cl", "Br"], "about": "r²SCAN+rVV10, on the lowest structures that a search on learned potentials and DFT's relaxations found. A mean or a change counts from the starting surface. RPBE, rev-vdW-DF2 and HSE06 are single points on the r²SCAN+rVV10 structures and lattice, and of those only rev-vdW-DF2 has dispersion. The cell keeps the untreated lattice, so a modified layer can be strained. Energies have no zero-point, thermal or spin–orbit terms, and none is a barrier. These values haven't been checked against measurements. The starting surface is a rearranged form, which a search with nothing added found below the surface as it was first made. A rebuilt layer's shift of levels depends on the structure that its search ended in, which all the methods share. In 76 such layers a second search moved it by a mean 22% (0.24 eV) in r²SCAN+rVV10, and by up to 2 eV, with a change of sign. It moved 78 plain overlayers' shifts by a mean 4%, and seven of those by 0.05 to 0.5 eV."}], "members": [{"member": "F", "r²SCAN+rVV10": 0.04, "RPBE": 0.06, "rev-vdW-DF2": 0.04, "HSE06": 0.03}, {"member": "Cl", "r²SCAN+rVV10": 0.29, "RPBE": 0.35, "rev-vdW-DF2": 0.25, "HSE06": 0.25}, {"member": "Br", "r²SCAN+rVV10": 0.29, "RPBE": 0.32, "rev-vdW-DF2": 0.21, "HSE06": 0.24}], "agreement": {"margin": 0.03, "all methods": {"on_each_member's_sign": {"agree": 2, "disagree": 0, "too_close_to_tell": 1}, "on_each_pair's_order": {"agree": 2, "disagree": 0, "too_close_to_tell": 1}}, "RPBE against r²SCAN+rVV10": {"on_each_member's_sign": {"agree": 3, "disagree": 0}, "on_each_pair's_order": {"agree": 2, "disagree": 0, "too_close_to_tell": 1}, "mean_difference": 0.0367, "mean_absolute_difference_as_percent_of_the_mean_size": 17.7, "mean_absolute_difference_in_changes_between_members_as_percent_of_their_mean_size": 16.0}, "rev-vdW-DF2 against r²SCAN+rVV10": {"on_each_member's_sign": {"agree": 3, "disagree": 0}, "on_each_pair's_order": {"agree": 2, "disagree": 0, "too_close_to_tell": 1}, "mean_difference": -0.04, "mean_absolute_difference_as_percent_of_the_mean_size": 19.4, "mean_absolute_difference_in_changes_between_members_as_percent_of_their_mean_size": 32.0}, "HSE06 against r²SCAN+rVV10": {"on_each_member's_sign": {"agree": 2, "disagree": 0, "too_close_to_tell": 1}, "on_each_pair's_order": {"agree": 2, "disagree": 0, "too_close_to_tell": 1}, "mean_difference": -0.0333, "mean_absolute_difference_as_percent_of_the_mean_size": 16.1, "mean_absolute_difference_in_changes_between_members_as_percent_of_their_mean_size": 16.0}}}, {"quantity": "the energy to take off ZrX₄(g), in eV", "methods_and_checks": ["r²SCAN+rVV10. Each value is one local removal from the lowest structure that a search found, with ligands from within 5 Å. What stays behind was only relaxed, so a value is an upper bound, and can jump by several eV between members with the atom that was within reach and how well its hole heals. All the methods share those structures, so their agreement doesn't make such a jump a trend in etching. None has been checked against a measurement. RPBE, rev-vdW-DF2 and HSE06 are single points on the r²SCAN+rVV10 structures and lattice, and of those only rev-vdW-DF2 has dispersion. The cell keeps the untreated lattice, so a modified layer can be strained. Energies have no zero-point, thermal or spin–orbit terms, and none is a barrier."], "members": [{"member": "F", "note": "Bonds cut: 4 Zr–O and 6 Zr–F. It had 2 of its 4 ligands, and took 2 from other atoms.", "r²SCAN+rVV10": 6.55, "RPBE": 3.47, "rev-vdW-DF2": 5.58, "HSE06": 5.24}, {"member": "Cl", "note": "Bonds cut: 3 Zr–O and 6 Zr–Cl. It had 2 of its 4 ligands, and took 2 from other atoms.", "r²SCAN+rVV10": 4.53, "RPBE": 1.7, "rev-vdW-DF2": 3.93, "HSE06": 3.23}, {"member": "Br", "note": "Bonds cut: 3 Zr–O and 6 Zr–Br. It had 2 of its 4 ligands, and took 2 from other atoms.", "r²SCAN+rVV10": 4.3, "RPBE": 1.26, "rev-vdW-DF2": 3.68, "HSE06": 2.9}], "agreement": {"margin": 0.03, "all methods": {"on_each_member's_sign": {"agree": 3, "disagree": 0}, "on_each_pair's_order": {"agree": 3, "disagree": 0}}, "RPBE against r²SCAN+rVV10": {"on_each_member's_sign": {"agree": 3, "disagree": 0}, "on_each_pair's_order": {"agree": 3, "disagree": 0}, "mean_difference": -2.98, "mean_absolute_difference_as_percent_of_the_mean_size": 58.2, "mean_absolute_difference_in_changes_between_members_as_percent_of_their_mean_size": 11.1}, "rev-vdW-DF2 against r²SCAN+rVV10": {"on_each_member's_sign": {"agree": 3, "disagree": 0}, "on_each_pair's_order": {"agree": 3, "disagree": 0}, "mean_difference": -0.73, "mean_absolute_difference_as_percent_of_the_mean_size": 14.2, "mean_absolute_difference_in_changes_between_members_as_percent_of_their_mean_size": 16.4}, "HSE06 against r²SCAN+rVV10": {"on_each_member's_sign": {"agree": 3, "disagree": 0}, "on_each_pair's_order": {"agree": 3, "disagree": 0}, "mean_difference": -1.34, "mean_absolute_difference_as_percent_of_the_mean_size": 26.1, "mean_absolute_difference_in_changes_between_members_as_percent_of_their_mean_size": 4.4}}}]}